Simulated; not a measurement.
{"property": "how strain changes a point defect's energies", "host": "α-quartz", "formula": "SiO2", "defect": "C on a site of O paired with Ge on a site of Si", "symbol": "C_O–Ge_Si", "method": "Plane-wave PAW DFT, in a supercell of 144 sites with one k-point away from Γ, Gaussian smearing of 0.01 eV and no symmetry, at 0 K and without vibrations, dispersion or spin–orbit coupling. Each charge starts from its own lowest site, structure and spin, which a search of many sites, rebonded shapes and random moves had found in r²SCAN and HSE06, without strain and with an older build. HSE06 relaxed the atoms to 0.005 eV/Å without strain, and to 0.01 at each strain of the series. DD-r²SCAN and r²SCAN each moved the atoms again, without strain. Each method has its own lattice and elastic constants, and its cutoff's middle is 510 eV in HSE06, 570 eV in DD-r²SCAN and 570 eV in r²SCAN. DD-r²SCAN is a dielectric-dependent global hybrid on r²SCAN, whose 41.7% of exact exchange is the inverse of r²SCAN's optical permittivity. G₀W₀ gives only the slope of the host's gap, on r²SCAN's orbitals and lattice and among 4×4×2 k-points, and warned that its gap or screening isn't converged. Each relaxed cell was searched for lower electronic states, with an open shell's net spin held. A strained one starts from the unstrained structure and magnetic order, so another form may come lower under strain. Dipoles come from the stress less the perfect supercell's, averaged over the defect's own symmetry. Charged formation energies have Kumagai and Oba's correction, with r²SCAN's static permittivity and its slope in the strain. Their dipoles take the band edge's own slope, in place of the program's estimated offset.", "known_error": "Against measurements, and as a share of their mean size, HSE06 missed the volumes of 12 dopants in Si, Ge, GaAs and diamond by 20% on average, the pressure shifts of 16 levels in Si, Ge, GaAs and InP by 19%, and the traceless dipoles of 6 defects in Si and diamond by 26%, with every clear sign right. Most of those levels' shifts are largely the band's own. No other host was checked, and so no oxide or nitride.", "definitions": "Strain and stress are positive in tension. The conventional cell's a lies along x and its b in the plane of x and y, and tensors are listed as xx, yy, zz, yz, xz and xy. The elastic dipole is minus the formation energy's slope in the strain, with the atoms' chemical potentials fixed. The relaxation volume is that energy's slope in the pressure, where 1 Å³ is 6.24 meV/GPa. It's the crystal's change of volume at a fixed number of sites. An atom's listed neighbours are only its nearest, and may leave out bonds that are over about a tenth longer. A charged defect's values depend on where its electrons go, and have the Fermi level tied to the valence band's top unless they name the conduction band. Where a strain splits either edge, dipoles and slopes take its mean, while the series takes the highest valence state and the lowest conduction one. Under biaxial strain the crystal is a film on the named plane with a free face, and under uniaxial stress a bar along the named direction with free sides, both by linear elasticity. Slopes are for the printed orientation under each equivalent plane or direction. The series takes at each sign the one that lowers the energy most, as if the defect could turn. Each charge is oriented and turned by itself, so the difference of two charges' printed slopes needn't be a level's. The values hold only for the printed form and its copies under the host's symmetry. Any form on an unlike site or along an unlike bond wasn't strained, though it can lie close in energy and have slopes of the other sign.", "notes": ["In this host relaxation volumes, and the slopes that follow from them, can depend on the supercell's size. In r²SCAN a larger supercell changed 5 of 14 tested states' relaxation volumes in this host by 12 to 26%.", "A charged state's volume from the pressure series' energies is rough in this host. A level that involves a strongly relaxed state can depend on the cell. ", "By the search it can also take the charge +2 and +3, at which it wasn't strained.", "All the methods share a supercell and k-point that needn't have the host's symmetry. Where an unpaired electron has nearly equal orbitals to choose from, that can pick one or turn the dipole."], "host_crystal": {"space_group": "P3_221", "a_b_c_Å": {"HSE06": [4.982, 4.982, 5.467], "DD-r²SCAN": [4.904, 4.904, 5.392], "r²SCAN": [4.919, 4.919, 5.416]}, "volume_per_atom_Å3": {"HSE06": 13.06, "DD-r²SCAN": 12.48, "r²SCAN": 12.61}, "bulk_modulus_GPa": {"HSE06": 32, "DD-r²SCAN": 36, "r²SCAN": 38}, "elastic_constants_in_HSE06_GPa": {"C11": 87, "C12": -3, "C13": 7, "C14": 20, "C24": -20, "C33": 94, "C44": 55, "C56": 20, "C66": 45}, "band_gap_eV": {"HSE06": 7.7, "DD-r²SCAN": 10.63, "r²SCAN": 6.61}, "gap_under_pressure_meV_per_GPa": {"HSE06": 105.0, "DD-r²SCAN": 129.0, "r²SCAN": 93.1, "G₀W₀": 77.2}, "dipole_to_add_per_unit_charge_for_the_conduction_band_in_HSE06_eV": [3.5, 3.5, 3.0, 0.0, 0.0, 0.0]}, "states": [{"charge": 0, "net_spin_μB": 2, "structure_in_HSE06": {"point_group_within_0.04_Å": "1", "in_words": "One C has 1 Si at 1.80 Å and 1 Ge at 1.86 Å, and lies on a site of O, which in the perfect crystal has 2 neighbours at a mean 1.61 Å. One Ge has 3 O at 1.74 Å and 1 C at 1.86 Å, and lies 0.21 Å from a site of Si, which in the perfect crystal has 4 neighbours at a mean 1.61 Å. The host's other largest moves are O by 0.38 Å. The largest moments, in μB, are 1.46 on C, 0.16 on Ge and 0.16 on Si.", "nearest_atoms_Å": ["C 0.01 -0.65 -0.68", "Ge -0.08 0.68 0.62", "O -0.65 2.19 -0.03", "O 1.49 0.98 1.29", "O -1.09 0.14 1.92", "Si 1.09 -1.89 -1.41"]}, "Bader_charges_and_volumes_in_HSE06": "C -1.18 e and 21.8 Å³; Ge +2.42 e and 8.3 Å³; the perfect host's O -1.68 e and 18.2 Å³; the perfect host's Si +3.35 e and 2.7 Å³", "elastic_dipole_eV": {"HSE06": [2.4, 3.3, 2.9, 2.2, -2.0, -3.5], "DD-r²SCAN": [2.7, 3.7, 3.3, 2.4, -2.2, -3.7], "r²SCAN": [2.6, 3.8, 3.5, 2.3, -2.0, -3.3]}, "relaxation_volume_Å3": {"HSE06": 14.5, "DD-r²SCAN": 14.4, "r²SCAN": 13.8}, "slopes_of_the_formation_energy": {"meV_per_%_of_biaxial_strain": {"(0 0 1)": {"HSE06": -53, "DD-r²SCAN": -58, "r²SCAN": -56}}, "meV_per_%_of_strain_under_uniaxial_stress": {"[1 0 0]": {"HSE06": -13, "DD-r²SCAN": -9, "r²SCAN": -8}, "[1 1 0]": {"HSE06": -6, "DD-r²SCAN": -4, "r²SCAN": -4}, "[0 1 0]": {"HSE06": -57, "DD-r²SCAN": -61, "r²SCAN": -58}}}}, {"charge": -1, "net_spin_μB": 1, "structure_in_HSE06": {"point_group_within_0.04_Å": "1", "in_words": "One C has 1 Si at 1.76 Å and 1 Ge at 1.82 Å, and lies 0.49 Å from a site of O, which in the perfect crystal has 2 neighbours at a mean 1.61 Å. One Ge has 3 O at 1.78 Å and 1 C at 1.82 Å, and lies on a site of Si, which in the perfect crystal has 4 neighbours at a mean 1.61 Å. The host's other largest moves are O by 0.37 Å and O by 0.30 Å. The largest moments, in μB, are 0.67 on C, 0.10 on Ge and 0.10 on Si.", "nearest_atoms_Å": ["C -0.12 -0.55 -0.74", "Ge 0.05 0.58 0.68", "Si 1.11 -1.76 -1.13", "O 1.58 1.00 1.48", "O -0.94 0.11 2.08", "O -0.55 2.20 0.23", "O 0.38 -3.08 -1.75"]}, "Bader_charges_and_volumes_in_HSE06": "C -1.63 e and 22.9 Å³; Ge +2.24 e and 9.4 Å³", "elastic_dipole_eV": {"HSE06": [2.2, 3.1, 1.7, 1.2, -2.3, -2.3], "DD-r²SCAN": [2.8, 3.8, 2.3, 1.5, -2.5, -2.6], "r²SCAN": [2.7, 3.9, 2.5, 1.7, -2.1, -2.4]}, "relaxation_volume_Å3": {"HSE06": 12.0, "DD-r²SCAN": 13.5, "r²SCAN": 12.9}, "relaxation_volume_with_the_Fermi_level_at_the_conduction_band_Å3": {"HSE06": -4.8, "DD-r²SCAN": -7.2, "r²SCAN": -2.0}, "slopes_of_the_formation_energy": {"meV_per_%_of_biaxial_strain": {"(0 0 1)": {"HSE06": -51, "DD-r²SCAN": -63, "r²SCAN": -60}}, "meV_per_%_of_strain_under_uniaxial_stress": {"[1 0 0], [1 1 0]": {"HSE06": -15, "DD-r²SCAN": -15, "r²SCAN": -13}, "[0 1 0]": {"HSE06": -42, "DD-r²SCAN": -50, "r²SCAN": -49}}}}, {"charge": -2, "net_spin_μB": 0, "structure_in_HSE06": {"point_group_within_0.1_Å": "1", "in_words": "One Ge has 3 O at 1.77 to 1.78 Å and 1 C at 1.81 Å, and lies 0.16 Å from a site of Si, which in the perfect crystal has 4 neighbours at a mean 1.61 Å. One C has 2 Si at 1.76 to 1.79 Å and 1 Ge at 1.81 Å, and lies 0.58 Å from a site of O, which in the perfect crystal has 2 neighbours at a mean 1.61 Å. One Si lies between the sites, with 3 O at 1.63 to 1.64 Å and 1 C at 1.79 Å. A site of Si, which in the perfect crystal has 4 neighbours at a mean 1.61 Å, is empty, with 4 O at 1.72 to 1.76 Å from its middle. The host's other largest moves are O by 0.47 Å, O by 0.31 Å and O by 0.30 Å.", "nearest_atoms_Å": ["Ge 0.16 -2.13 -0.59", "C -0.34 -0.43 -0.98", "Si 0.02 0.81 0.27", "O -0.26 0.23 1.76", "O -0.90 2.12 -0.10", "O 1.57 1.35 0.32", "O 0.20 2.92 2.60", "O 1.79 -2.13 0.09", "O 0.24 -3.40 -1.82", "Si -1.31 -0.06 -2.40", "O -0.84 -2.92 0.66", "O -2.42 1.10 -2.02"]}, "Bader_charges_and_volumes_in_HSE06": "Ge +2.30 e and 8.8 Å³; C -2.42 e and 21.4 Å³; Si +3.24 e and 3.1 Å³", "elastic_dipole_eV": {"HSE06": [2.6, 1.4, 0.9, -3.9, 1.0, -1.5], "DD-r²SCAN": [3.5, 1.6, 1.6, -4.0, 0.9, -2.4], "r²SCAN": [3.8, 1.8, 1.8, -3.7, 0.8, -2.3]}, "relaxation_volume_Å3": {"HSE06": 8.3, "DD-r²SCAN": 10.2, "r²SCAN": 10.6}, "relaxation_volume_with_the_Fermi_level_at_the_conduction_band_Å3": {"HSE06": -25.3, "DD-r²SCAN": -31.1, "r²SCAN": -19.2}, "slopes_of_the_formation_energy": {"meV_per_%_of_biaxial_strain": {"(0 0 1)": {"HSE06": -38, "DD-r²SCAN": -48, "r²SCAN": -52}}, "meV_per_%_of_strain_under_uniaxial_stress": {"[1 0 0]": {"HSE06": -39, "DD-r²SCAN": -48, "r²SCAN": -46}, "[1 1 0]": {"HSE06": 9, "DD-r²SCAN": 20, "r²SCAN": 16}, "[0 1 0]": {"HSE06": -25, "DD-r²SCAN": -34, "r²SCAN": -35}}}}], "levels": [{"transition": "(0/-1)", "above_the_valence_band_eV": {"HSE06": 4.72, "DD-r²SCAN": 6.65, "r²SCAN": 3.81}, "growth_of_its_distance_from_the_valence_band_meV_per_GPa": {"HSE06": -16, "DD-r²SCAN": -6, "r²SCAN": -5}, "growth_of_its_distance_from_the_conduction_band_meV_per_GPa": {"HSE06": 121, "DD-r²SCAN": 135, "r²SCAN": 98}}, {"transition": "(-1/-2)", "notes": ["These charges' lowest forms are different centres, on unlike sites, along unlike axes or with their parts exchanged. So this level and its shifts hold only if the defect can move from one to the other."], "above_the_valence_band_eV": {"HSE06": 5.7, "DD-r²SCAN": 7.73, "r²SCAN": 4.87}, "growth_of_its_distance_from_the_valence_band_meV_per_GPa": {"HSE06": -23, "DD-r²SCAN": -21, "r²SCAN": -14}, "growth_of_its_distance_from_the_conduction_band_meV_per_GPa": {"HSE06": 128, "DD-r²SCAN": 150, "r²SCAN": 107}}], "agreement_of_the_methods": "Each of the defect's volumes and slopes has 3 methods. Of the 19 that aren't close to zero, they agree on every sign, and their range is a median 27% of the largest size. They agree on the order of the charges' volumes.", "series_in_HSE06": {"hydrostatic_pressure": {"volume_change_%": [-1.5, 0.0, 1.5], "pressure_GPa": [0.52, 0.0, -0.45], "band_gap_eV": [7.754, 7.702, 7.649], "charge_0": {"change_in_formation_energy_meV": [44, 0, -41], "mean_distance_from_C_to_its_1_nearest_Si_Å": [1.798, 1.8, 1.802], "mean_distance_from_Ge_to_its_3_nearest_O_Å": [1.736, 1.737, 1.737]}, "charge_-1": {"change_in_formation_energy_meV": [37, 0, -36], "mean_distance_from_C_to_its_1_nearest_Si_Å": [1.764, 1.764, 1.764], "mean_distance_from_Ge_to_its_3_nearest_O_Å": [1.779, 1.78, 1.781]}, "charge_-2": {"change_in_formation_energy_meV": [28, 0, -27], "mean_distance_from_Ge_to_its_3_nearest_O_Å": [1.774, 1.775, 1.776], "mean_distance_from_C_to_its_2_nearest_Si_Å": [1.773, 1.776, 1.778]}, "(0/-1)_above_the_valence_band_eV": [4.713, 4.721, 4.726], "(-1/-2)_between_different_centres_above_the_valence_band_eV": [5.691, 5.7, 5.709]}, "biaxial_strain_on_(0 0 1)": {"strain_%": [-2.0, -1.0, 0.0, 1.0, 2.0], "stress_GPa": [-1.82, -0.88, 0.0, 0.78, 1.53], "volume_change_per_unit_strain": 1.85, "band_gap_eV": [7.834, 7.768, 7.702, 7.633, 7.55], "rise_of_the_valence_top_beyond_its_mean_slope_meV": [-1, -1, 0, 4, 21], "charge_0": {"change_in_formation_energy_meV": [110, 54, 0, -51, -99], "mean_distance_from_C_to_its_1_nearest_Si_Å": [1.795, 1.798, 1.8, 1.802, 1.804], "mean_distance_from_Ge_to_its_3_nearest_O_Å": [1.736, 1.736, 1.737, 1.737, 1.737]}, "charge_-1": {"change_in_formation_energy_meV": [104, 51, 0, -52, -111], "mean_distance_from_C_to_its_1_nearest_Si_Å": [1.764, 1.764, 1.764, 1.765, 1.764], "mean_distance_from_Ge_to_its_3_nearest_O_Å": [1.778, 1.779, 1.78, 1.781, 1.781]}, "charge_-2": {"change_in_formation_energy_meV": [82, 39, 0, -40, -99], "mean_distance_from_Ge_to_its_3_nearest_O_Å": [1.772, 1.774, 1.775, 1.777, 1.778], "mean_distance_from_C_to_its_2_nearest_Si_Å": [1.771, 1.773, 1.776, 1.778, 1.78]}, "(0/-1)_above_the_valence_band_eV": [4.716, 4.718, 4.721, 4.72, 4.708], "(-1/-2)_between_different_centres_above_the_valence_band_eV": [5.677, 5.688, 5.7, 5.712, 5.712]}, "uniaxial_stress_along_[1 0 0]_unless_another_is_named": {"strain_%": [-1.0, 0.0, 1.0], "stress_GPa": [-0.8, 0.0, 0.8], "volume_change_per_unit_strain": 0.89, "band_gap_eV": [7.733, 7.702, 7.657], "rise_of_the_valence_top_beyond_its_mean_slope_meV": [0, 0, 13], "charge_0": {"direction": ["[1 1 0]", null, "[0 1 0]"], "change_in_formation_energy_meV": [6, 0, -58], "mean_distance_from_C_to_its_1_nearest_Si_Å": [1.799, 1.8, 1.802], "mean_distance_from_Ge_to_its_3_nearest_O_Å": [1.737, 1.737, 1.737]}, "charge_-1": {"direction": ["[1 0 0]", null, "[0 1 0]"], "change_in_formation_energy_meV": [14, 0, -54], "mean_distance_from_C_to_its_1_nearest_Si_Å": [1.765, 1.764, 1.764], "mean_distance_from_Ge_to_its_3_nearest_O_Å": [1.78, 1.78, 1.781]}, "charge_-2": {"direction": ["[1 1 0]", null, "[1 0 0]"], "change_in_formation_energy_meV": [-16, 0, -61], "mean_distance_from_Ge_to_its_3_nearest_O_Å": [1.775, 1.775, 1.776], "mean_distance_from_C_to_its_2_nearest_Si_Å": [1.774, 1.776, 1.775]}, "(0/-1)_above_the_valence_band_eV": [4.728, 4.721, 4.725], "(-1/-2)_between_different_centres_above_the_valence_band_eV": [5.67, 5.7, 5.692]}}, "run_times": ["HSE06 relaxation and search for lower states of the perfect supercell, in the DFT code (144 atoms): 24 s on one H200.", "HSE06 relaxation and search for lower states, in the DFT code, 3 runs (144 atoms): 24 to 36 s each on one H100.", "HSE06 relaxations and searches for lower states under strain of the perfect supercell, in the DFT code, 2 runs (144 atoms): 36 to 37 s each on one H100.", "HSE06 relaxations and searches for lower states under strain of the perfect supercell, in the DFT code, 3 runs (144 atoms): 38 to 68 s each on one H200.", "HSE06 relaxations and searches for lower states under strain, in the DFT code, 3 runs (144 atoms): 132 to 167 s each on one H100.", "DD-r²SCAN relaxation and search for lower states of the perfect supercell, in the DFT code (144 atoms): 47 s on one H200.", "DD-r²SCAN relaxation and search for lower states, in the DFT code, 3 runs (144 atoms): 35 to 56 s each on one H100.", "r²SCAN relaxation and search for lower states of the perfect supercell, in the DFT code (144 atoms): 97 s on 8 vCPUs (AMD EPYC).", "r²SCAN relaxation and search for lower states, in the DFT code, 3 runs (144 atoms): 128 to 180 s each on 8 vCPUs (AMD EPYC 9755)."]}